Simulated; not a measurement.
{"material": "amorphous Ge₂₇Ga₁₅Si₇Se₅₁", "family": "chalcogenide glasses", "design": {"Ge": 27, "As": 0, "Sb": 0, "Si": 7, "Ga": 15, "chalcogens": {"Se": 100}}, "nominal_atomic_percent": {"Ge": 27, "Ga": 15, "Si": 7, "Se": 51.0}, "method": "One small cell of this glass, which a learned potential quenched from the melt. r²SCAN-D3 in the DFT code relaxed the atoms without spin, in a cell whose volume the potential had set, and HSE06 was run on the result. A gap lies between a cell's highest filled and lowest empty levels at Γ. The gap without tail states leaves about four orbitals per hundred atoms out of each band. The formation energy is from the elements' crystals, with no correction. The quench is many orders of magnitude faster than any real melt's, and the glass has no hydrogen or pores, so a deposited film may be denser or lighter. This composition may crystallise or unmix when it is really melted. In tests r²SCAN-D3 lowered the potential's resting cells by 20 to 75 meV/atom, so the potential's structures are approximate.", "check_against_measurements": "None of these values has been checked against measurements.", "atoms_in_the_cell": {"Ga": 12, "Ge": 22, "Se": 41, "Si": 6}, "shows_crystalline_order": false, "formation_energy_ev_per_atom": -0.28, "r2scan_gap_ev": 1.005, "r2scan_gap_without_tail_states_ev": 1.672, "hse06_gap_ev": 1.365, "hse06_gap_without_tail_states_ev": 2.082, "relaxation": {"converged": true, "steps": 12, "energy_change_ev": -2.193, "largest_force_left_ev_per_angstrom": 0.055}, "structure_from_the_learned_potential": {"cubic_cell_side_angstrom": 12.946, "positions_angstrom": {"Ga": [[4.57, 7.166, 2.711], [7.96, 3.488, 5.587], [11.678, 3.8, 5.032], [6.423, 6.526, 12.94], [1.353, 3.348, 10.845], [4.224, 6.351, 5.673], [7.26, 7.649, 10.06], [9.915, 8.298, 12.79], [2.311, 3.266, 7.152], [12.572, 7.506, 5.644], [5.198, 1.264, 4.725], [0.229, 10.933, 12.711]], "Ge": [[4.441, 0.59, 1.013], [10.267, 2.804, 8.203], [8.103, 1.713, 11.375], [4.982, 8.378, 9.39], [4.681, 11.287, 3.37], [3.198, 12.39, 12.07], [11.096, 6.923, 11.096], [3.853, 2.836, 11.225], [5.187, 4.293, 9.703], [7.956, 0.111, 3.268], [10.608, 10.137, 2.757], [0.428, 7.124, 12.362], [3.689, 6.228, 9.449], [12.09, 3.152, 12.084], [4.896, 9.728, 7.225], [6.444, 3.303, 7.69], [5.927, 11.628, 10.306], [8.181, 5.93, 5.375], [9.55, 7.586, 9.16], [1.019, 7.223, 3.664], [0.171, 9.678, 3.165], [10.239, 0.411, 1.081]], "Se": [[10.717, 1.178, 11.596], [1.116, 3.04, 4.937], [0.775, 2.371, 8.698], [5.136, 2.775, 0.326], [6.295, 12.053, 1.539], [7.071, 5.242, 10.889], [0.716, 9.33, 10.918], [0.768, 8.646, 7.575], [12.771, 11.997, 8.303], [3.156, 8.239, 4.459], [7.545, 8.691, 12.361], [11.088, 4.48, 2.807], [12.306, 0.951, 2.342], [0.658, 11.469, 4.744], [4.243, 4.801, 3.792], [10.772, 10.76, 0.246], [3.385, 0.672, 3.213], [0.925, 0.088, 11.834], [4.408, 10.043, 11.216], [6.767, 11.025, 8.187], [4.489, 2.005, 6.92], [7.619, 5.246, 1.63], [11.715, 5.49, 6.902], [7.993, 1.68, 8.767], [10.081, 2.097, 5.806], [4.136, 6.896, 0.428], [7.855, 12.199, 11.529], [1.612, 3.962, 1.478], [3.248, 11.563, 7.364], [6.317, 6.763, 6.695], [4.29, 0.603, 10.203], [10.478, 8.741, 5.684], [6.392, 12.097, 5.08], [6.576, 8.502, 3.093], [10.192, 7.673, 2.236], [6.92, 2.464, 3.515], [2.58, 5.712, 7.303], [10.156, 9.902, 9.307], [10.362, 4.679, 11.454], [1.492, 5.852, 10.497], [1.738, 10.313, 1.478]], "Si": [[12.402, 3.095, 1.562], [8.123, 6.868, 3.101], [12.398, 9.918, 9.083], [1.162, 10.847, 6.857], [1.897, 4.813, 3.6], [9.814, 6.893, 6.851]]}}, "structure_relaxed_by_dft": {"cubic_cell_side_angstrom": 12.946, "positions_angstrom": {"Ga": [[4.506, 7.037, 2.488], [8.095, 3.474, 5.515], [11.82, 3.794, 5.164], [6.495, 6.477, 12.928], [1.448, 3.326, 10.933], [4.245, 6.35, 5.456], [7.308, 7.621, 9.988], [9.783, 8.14, 12.823], [2.398, 3.389, 7.127], [12.701, 8.086, 5.034], [5.239, 1.215, 4.844], [0.112, 10.991, 12.92]], "Ge": [[4.349, 0.743, 1.095], [10.541, 2.771, 8.358], [8.123, 1.821, 11.375], [5.057, 8.459, 9.245], [4.665, 11.261, 3.428], [3.061, 12.152, 12.464], [11.096, 6.881, 11.115], [3.96, 2.713, 11.23], [5.216, 4.306, 9.713], [7.932, 0.012, 3.224], [10.298, 10.409, 2.835], [0.453, 7.211, 12.142], [3.705, 6.285, 9.445], [12.137, 3.137, 12.165], [4.922, 9.696, 6.985], [6.485, 3.509, 7.63], [5.847, 11.659, 10.28], [8.278, 5.917, 5.333], [9.658, 7.508, 9.174], [0.851, 6.735, 3.256], [12.747, 10.132, 3.58], [9.907, 0.384, 0.827]], "Se": [[10.763, 1.193, 11.508], [1.192, 2.841, 5.055], [0.957, 2.46, 8.7], [5.279, 2.813, 0.29], [6.203, 12.117, 1.516], [7.116, 5.214, 10.895], [0.803, 9.432, 10.968], [0.828, 8.902, 7.353], [0.035, 12.093, 8.663], [3.038, 8.024, 4.121], [7.477, 8.639, 12.332], [11.465, 4.649, 2.932], [11.698, 0.962, 2.441], [0.227, 12.042, 5.011], [4.274, 4.667, 3.69], [10.647, 10.771, 0.311], [3.41, 0.659, 3.387], [0.873, 0.2, 12.242], [4.517, 9.86, 11.141], [6.677, 11.0, 8.188], [4.547, 2.063, 7.03], [7.762, 5.259, 1.618], [11.731, 5.304, 7.077], [8.148, 2.009, 8.81], [10.183, 2.125, 5.892], [4.136, 6.682, 0.213], [7.876, 12.258, 11.305], [1.731, 3.392, 1.541], [3.357, 11.665, 7.145], [6.339, 6.573, 6.606], [3.974, 0.393, 10.366], [10.413, 8.662, 5.665], [6.448, 12.072, 5.103], [6.42, 8.388, 3.155], [10.172, 7.88, 2.342], [6.951, 2.42, 3.635], [2.66, 5.81, 7.203], [10.257, 9.851, 9.142], [10.376, 4.621, 11.489], [1.446, 5.787, 10.316], [1.388, 10.091, 1.763]], "Si": [[12.41, 2.964, 1.634], [8.145, 6.932, 3.083], [12.495, 9.932, 9.066], [1.186, 11.175, 6.873], [1.916, 4.55, 3.54], [9.968, 6.782, 6.829]]}}, "run_times": ["a learned potential's quench at 0.5 K/ps in LAMMPS, 4 melts to a run, 4 runs (400 atoms): 4,908 to 6,961 s each on 4 vCPUs (AMD EPYC, Intel Xeon).", "a learned potential's quench of 6 small cells in LAMMPS (81 atoms): 269 s on 4 vCPUs (AMD EPYC).", "r²SCAN-D3 relaxation, 6 runs (78 to 82 atoms): 155 to 306 s each on 16 vCPUs (AMD EPYC, Intel Xeon).", "r²SCAN-D3 single point, 6 runs (78 to 82 atoms): 9 to 32 s each on 16 vCPUs (AMD EPYC, Intel Xeon).", "HSE06 single point, 6 runs (78 to 82 atoms): 24 to 44 s each on 16 vCPUs (AMD EPYC)."]}